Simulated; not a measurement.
{"property": "nucleation of a metal on a surface: a small cluster, flat against heaped", "metal": "Mn", "atoms": 5, "substrate": "bare GaN(10-10)", "series": ["Mn clusters on bare GaN(10-10), by the number of atoms", "Clusters of 5 atoms on bare GaN(10-10), by the metal", "Clusters of 5 Mn atoms, by the substrate"], "slab": "The slab was cut from the bulk crystal, with 4 bilayers and a bare, relaxed back. The lowest 2 are held. Its cell has 96 atoms.", "method": "Plane-wave PAW DFT, with a dipole correction, a 2×2 k-mesh and 0.03 eV of Gaussian smearing, from which the energies are extrapolated to none. r²SCAN+rVV10 (cutoff 510 eV) chose the structures. PBEsol (510 eV) and rev-vdW-DF2 (510 eV) relaxed those again wherever they give a value, with no wider search. All are on r²SCAN+rVV10's lattice. In the DFT code each final energy had a search for lower electronic states with collinear spins, which doesn't try every magnetic order. There is no spin–orbit, zero-point or thermal term, and no vibrations were calculated. The free atom is in each method's lowest state, which needn't be the real atom's.", "search": "The learned potentials PET-MAD-S v1.6.0 and PET-OMat-S v1.0.0 (with D3) and a third one relaxed 510 random, grown and altered starts, and any that split or came within 4.3 Å of its periodic image was dropped. r²SCAN+rVV10 at 450 eV on a 1×1 k-mesh shifted off Γ began to relax 23 of their low structures, and went on with 6, of which 3 had the full settings. A potential also chose some of the relaxations' steps, but every structure here ends on DFT's own forces (at most 0.06 eV/Å, or 0.08 in the other relaxed methods).", "definitions": "A cluster is heaped if an atom sits on top of others, or stands over 1.2 Å above one and clearly further from the slab, so an upright one counts. Any other is called flat, and can be tilted, puckered or even three-dimensional. Either may be a saddle. One under which a bond of the slab has parted counts apart, as reacted. Reactions, alloying and defects weren't searched for. But for their difference, the energies are of the lower of flat and heaped, and a positive binding is a gain.", "known_errors": "This method missed our own marks against measurements. In r²SCAN+rVV10, dimers' binding on metals had a median error of 47% (0.09 eV; always guessing the measured median gives 34%), too strong in 6 of 14, with the right sign in 10 of 11 changes over 0.1 eV. Lone atoms' binding, nearly all on metals, had a median error of 26% (0.53 eV; always guessing the measured median gives 15%), too strong in 21 of 26, with the right sign in 48 of 62 changes over 0.1 eV. Whether the flat cluster of six is the lower gave the observed wetting in 50 of 59 pairs, and wrongly said 'wets' in 9 and 'does not wet' in 0, while guessing that metals alone are wetted gets 50. No nitride, silica or passivated face was among these. A search of twice the effort from another seed, on 25 random pairs of this sort, ended over 0.1 eV lower for 8 of 129 structures and as much higher for 1 (by at most 1.2 eV, or 11% of that one's binding against free atoms). It found 6 forms that the first hadn't, and missed 3. With a denser mesh (and a metal one layer thicker) or a wider sheet, the binding per atom of 12 clusters of four against free atoms moved by at most 0.09 eV (2%). Heaped less flat moved by at most 0.11 eV (10% of its mean size), but for one case whose new search missed the lowest heap, by 2.0 eV.", "doubts": ["Some of these results are doubtful; see the notes after them."], "energies_eV": {"heaped less flat, for the whole cluster (positive if flat is lower)": {"r²SCAN+rVV10": 1.38, "PBEsol": 0.84, "rev-vdW-DF2": 0.94}, "binding per atom, against lone adatoms": {"r²SCAN+rVV10": 0.41, "PBEsol": 0.65, "rev-vdW-DF2": 0.49}, "binding of the last atom, against a lone adatom": {"r²SCAN+rVV10": 1.05, "PBEsol": 1.03, "rev-vdW-DF2": 0.94}, "binding per atom, against free atoms": {"r²SCAN+rVV10": 2.92, "PBEsol": 3.17, "rev-vdW-DF2": 2.82}, "binding against two clusters, of 3 and 2 atoms": {"r²SCAN+rVV10": 1.61, "PBEsol": 1.9, "rev-vdW-DF2": 1.55}}, "agreement_on_the_sign": {"heaped less flat, for the whole cluster (positive if flat is lower)": "all 3 methods agree", "binding per atom, against lone adatoms": "all 3 methods agree"}, "structures_in_r²SCAN+rVV10": {"surface_cell_ang": [[10.85, 0.0], [-4.94, 9.09]], "flat": {"shape": "planar", "raised_atoms": 0, "distances_between_neighbours_ang": [2.61, 2.63, 2.76, 2.82, 2.87, 3.17], "each_atom's_nearest_in_the_slab_ang": ["N 2.03", "N 1.97", "N 1.96", "N 1.94", "Ga 2.70, Ga 2.80"], "heights_over_the_clean_slab's_highest_atom_but_H_ang": [1.74, 1.7, 1.72, 1.66, 2.34], "largest_move_of_a_slab_atom_but_H_ang": 0.53, "bader_charge_e": 2.4, "atoms'_Hirshfeld_moments_muB": [4.7, -4.6, -4.4, 4.4, 4.6], "moment_of_the_cell_muB": 5.0, "highest_filled_and_lowest_empty_level_on_the_mesh_from_the_vacuum_eV": [-4.19, -3.47], "binding_within_the_cluster_lifted_off_and_frozen_eV": 3.87, "binding_of_that_frozen_cluster_to_the_slab_eV": 10.72, "distance_to_its_periodic_image_ang": 5.2, "atoms_from_its_middle_ang": ["Mn -0.13 2.98 -0.09", "Mn 0.10 -2.81 -0.13", "Mn -2.29 1.47 -0.11", "Mn 2.37 -1.53 -0.17", "Mn -0.04 -0.12 0.51"], "nearest_slab_atoms_ang": ["N 3.01 -2.39 -1.79", "N -2.28 0.68 -1.90", "N 0.23 -3.89 -1.76", "N 0.51 2.18 -1.84", "Ga -0.99 4.96 -1.61", "Ga -1.33 -1.02 -1.69", "Ga 1.41 0.48 -1.81", "Ga 1.31 -2.58 -2.76", "Ga -1.18 2.01 -2.79", "Ga -3.76 3.48 -1.74", "Ga 4.11 -1.06 -2.68", "Ga 1.63 3.52 -2.69", "Ga -1.51 -4.08 -2.65", "Ga -4.00 0.46 -2.70", "N 0.36 -0.86 -2.76", "N -2.10 3.72 -2.74"]}, "heaped": {"shape": "three-dimensional", "raised_atoms": 1, "distances_between_neighbours_ang": [2.54, 2.54, 2.57, 2.58, 2.63, 2.9, 2.94], "each_atom's_nearest_in_the_slab_ang": ["N 2.15, N 2.16", "N 1.96", "Ga 2.66, Ga 2.68", "N 1.94", "N 4.21"], "heights_over_the_clean_slab's_highest_atom_but_H_ang": [1.62, 1.78, 2.33, 1.77, 3.83], "largest_move_of_a_slab_atom_but_H_ang": 0.51, "bader_charge_e": 1.73, "atoms'_Hirshfeld_moments_muB": [4.8, 4.2, -4.1, 4.2, -4.9], "moment_of_the_cell_muB": 5.0, "highest_filled_and_lowest_empty_level_on_the_mesh_from_the_vacuum_eV": [-3.94, -3.66], "binding_within_the_cluster_lifted_off_and_frozen_eV": 4.65, "binding_of_that_frozen_cluster_to_the_slab_eV": 8.56, "distance_to_its_periodic_image_ang": 5.8, "atoms_from_its_middle_ang": ["Mn -1.59 2.92 -0.65", "Mn -0.73 -1.75 -0.49", "Mn -0.37 0.70 0.06", "Mn 1.87 -0.38 -0.50", "Mn 0.81 -1.49 1.57"], "nearest_slab_atoms_ang": ["N 2.29 -0.88 -2.33", "N -0.52 -2.41 -2.32", "N -0.29 3.63 -2.20", "N -2.90 2.21 -2.20", "Ga 0.70 1.91 -2.06", "Ga -1.87 3.42 -3.26", "Ga -2.00 0.44 -2.05", "Ga 0.54 -1.01 -3.20", "Ga 3.15 -2.52 -2.44", "Ga 3.41 0.50 -3.12", "Ga -2.29 -2.60 -3.12", "Ga 0.38 -4.02 -2.48", "N -0.37 0.65 -3.21"]}}, "lone_adatom": {"binding_against_the_free_atom_eV": {"r²SCAN+rVV10": 2.51, "PBEsol": 2.52, "rev-vdW-DF2": 2.33}, "in_r²SCAN+rVV10": {"each_atom's_nearest_in_the_slab_ang": ["N 2.02"], "heights_over_the_clean_slab's_highest_atom_but_H_ang": [1.67], "largest_move_of_a_slab_atom_but_H_ang": 0.43, "bader_charge_e": 0.63, "atoms'_Hirshfeld_moments_muB": [5.0], "moment_of_the_cell_muB": 5.0, "highest_filled_and_lowest_empty_level_on_the_mesh_from_the_vacuum_eV": [-4.69, -3.42]}}, "free_atom's_unpaired_electrons": {"r²SCAN+rVV10": 5.0, "PBEsol": 5.0, "rev-vdW-DF2": 5.0, "HSE06+D3(BJ)": 5.0}, "clean_slab_in_r²SCAN+rVV10": {"band_edges_from_the_vacuum_on_a_2x2_mesh_through_Gamma_eV": [-5.87, -3.91]}, "other_runs": "Those of the lone adatom, the clean slab and the other references are in this pair's record of two atoms, and each smaller cluster's in its own.", "notes_on_the_results": {"doubts": ["The lone adatom is only metastable. A separate search found one that stretches or opens a bond of the surface, and is more strongly bound by 0.60 eV in r²SCAN+rVV10 (19% of its binding)."]}, "run_times": ["relaxations with a learned potential, and not DFT, 5 runs (101 atoms): 1 to 13 s each on one shared H100.", "search for a cluster's structures on the learned potential PET-MAD-S v1.6.0 (101 atoms): 645 s on 8 vCPUs (AMD EPYC).", "search for a cluster's structures on the learned potential PET-OMat-S v1.0.0 (101 atoms): 823 s on 8 vCPUs (AMD EPYC).", "r²SCAN+rVV10 points of a first look at a cluster, in the DFT code, 9 runs (101 atoms): 242 to 466 s each on 8 vCPUs (AMD EPYC 9755, Intel Xeon).", "r²SCAN+rVV10 points of a first look at a cluster (first steps chosen on PET-MAD-S v1.6.0, corrected to them), in the DFT code, 7 runs (101 atoms): 348 to 629 s each on 8 vCPUs (AMD EPYC 9755).", "r²SCAN+rVV10 points of a first look at a cluster (first steps chosen on PET-OMat-S v1.0.0, corrected to them), in the DFT code, 7 runs (101 atoms): 177 to 392 s each on 8 vCPUs (AMD EPYC 9755, Intel Xeon).", "r²SCAN+rVV10 points that relax a cluster (first steps chosen on PET-OMat-S v1.0.0, corrected to them), in the DFT code, 4 runs (101 atoms): 160 to 1,026 s each on 8 vCPUs (AMD EPYC, AMD EPYC 9755).", "r²SCAN+rVV10 points that relax a cluster, in the DFT code, 2 runs (101 atoms): 122 to 366 s each on 8 vCPUs (AMD EPYC, AMD EPYC 9755).", "r²SCAN+rVV10 points that relax a cluster, with the search for lower states (first steps chosen on PET-OMat-S v1.0.0, corrected to them), in the DFT code, 2 runs (101 atoms): 1,254 to 2,057 s each on 16 vCPUs (AMD EPYC 9755, Intel Xeon).", "r²SCAN+rVV10 points that relax a cluster, with the search for lower states, in the DFT code (101 atoms): 1,040 s on 16 vCPUs (Intel Xeon).", "PBEsol points that relax a cluster, with the search for lower states (first steps chosen on PET-OMat-S v1.0.0, corrected to them), in the DFT code, 2 runs (101 atoms): 1,194 to 2,126 s each on 16 vCPUs (Intel Xeon).", "rev-vdW-DF2 points that relax a cluster, with the search for lower states (first steps chosen on PET-OMat-S v1.0.0, corrected to them), in the DFT code, 2 runs (101 atoms): 878 to 883 s each on 16 vCPUs (Intel Xeon).", "r²SCAN+rVV10 single points of a cluster lifted off its slab, with the search for lower states, in the DFT code, 2 runs (5 atoms): 651 to 803 s each on 8 vCPUs (AMD EPYC 9755, Intel Xeon)."]}